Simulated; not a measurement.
{"series": "The (10-10) films of MoP (WC type) whose faces are the two unlike sides of one cut, with the upper ending in P, with O on the upper face", "what_changes": "the thickness", "about": "These values are gathered from the members' own records, and the series may have further members that aren't given here. A pair of members is compared in the methods that have both. The methods disagree on it if two put it in opposite orders, each by more than any stated margin, and it's otherwise too close to tell if one is within that margin. Signs are counted likewise. A percentage is null where the mean size is within the margin. Agreement between methods doesn't show that they're right.", "quantities": [{"quantity": "the ballistic conductance per area along [0001], in 1/(fΩ m²)", "methods_and_checks": ["Plane-wave DFT in VASP, for perfect, free-standing cuts through the crystal, relaxed in r²SCAN, and scaled to each other method's lattice. The cover has one atom in each repeat of the bare film, or 9.7 per nm². It's perfectly ordered, so it changes the bands but scatters nothing. Its atoms lie 3.2 Å apart, in rows that are 3.2 Å apart and run at 0° to [0001] and 90° to [1-210]. PBEsol+SOC has spin–orbit coupling. Sizes are nominal. The ballistic conductance counts the open channels at 300 K, and isn't a resistivity. It hasn't been checked against measurements."], "members": [{"member": "0.84 nm, of Mo3OP3", "note": "In RPBE the conductance changes by over half within 0.1 eV of the chemical potential, so a small error in the levels would move it much.", "r²SCAN": 0.361, "PBEsol": 0.401, "RPBE": 0.373, "PBEsol+SOC": 0.406}, {"member": "1.12 nm, of Mo4OP4", "r²SCAN": 0.452, "PBEsol": 0.48, "RPBE": 0.456, "PBEsol+SOC": 0.494}], "agreement": {"margin": 0.02, "all methods": {"on_each_member's_sign": {"agree": 2, "disagree": 0}, "on_each_pair's_order": {"agree": 1, "disagree": 0}}, "PBEsol against r²SCAN": {"on_each_member's_sign": {"agree": 2, "disagree": 0}, "on_each_pair's_order": {"agree": 1, "disagree": 0}, "mean_difference": 0.034, "mean_absolute_difference_as_percent_of_the_mean_size": 8.4, "mean_absolute_difference_in_changes_between_members_as_percent_of_their_mean_size": 13.2}, "RPBE against r²SCAN": {"on_each_member's_sign": {"agree": 2, "disagree": 0}, "on_each_pair's_order": {"agree": 1, "disagree": 0}, "mean_difference": 0.008, "mean_absolute_difference_as_percent_of_the_mean_size": 2.0, "mean_absolute_difference_in_changes_between_members_as_percent_of_their_mean_size": 8.8}, "PBEsol+SOC against r²SCAN": {"on_each_member's_sign": {"agree": 2, "disagree": 0}, "on_each_pair's_order": {"agree": 1, "disagree": 0}, "mean_difference": 0.0435, "mean_absolute_difference_as_percent_of_the_mean_size": 10.7, "mean_absolute_difference_in_changes_between_members_as_percent_of_their_mean_size": 3.3}}}, {"quantity": "the ballistic conductance per area along [1-210], in 1/(fΩ m²)", "methods_and_checks": ["Plane-wave DFT in VASP, for perfect, free-standing cuts through the crystal, relaxed in r²SCAN, and scaled to each other method's lattice. The cover has one atom in each repeat of the bare film, or 9.7 per nm². It's perfectly ordered, so it changes the bands but scatters nothing. Its atoms lie 3.2 Å apart, in rows that are 3.2 Å apart and run at 0° to [0001] and 90° to [1-210]. PBEsol+SOC has spin–orbit coupling. Sizes are nominal. The ballistic conductance counts the open channels at 300 K, and isn't a resistivity. It hasn't been checked against measurements."], "members": [{"member": "0.84 nm, of Mo3OP3", "note": "In RPBE the conductance changes by over half within 0.1 eV of the chemical potential, so a small error in the levels would move it much.", "r²SCAN": 0.513, "PBEsol": 0.542, "RPBE": 0.518, "PBEsol+SOC": 0.542}, {"member": "1.12 nm, of Mo4OP4", "r²SCAN": 0.484, "PBEsol": 0.514, "RPBE": 0.488, "PBEsol+SOC": 0.508}], "agreement": {"margin": 0.02, "all methods": {"on_each_member's_sign": {"agree": 2, "disagree": 0}, "on_each_pair's_order": {"agree": 1, "disagree": 0}}, "PBEsol against r²SCAN": {"on_each_member's_sign": {"agree": 2, "disagree": 0}, "on_each_pair's_order": {"agree": 1, "disagree": 0}, "mean_difference": 0.0295, "mean_absolute_difference_as_percent_of_the_mean_size": 5.9, "mean_absolute_difference_in_changes_between_members_as_percent_of_their_mean_size": 3.4}, "RPBE against r²SCAN": {"on_each_member's_sign": {"agree": 2, "disagree": 0}, "on_each_pair's_order": {"agree": 1, "disagree": 0}, "mean_difference": 0.0045, "mean_absolute_difference_as_percent_of_the_mean_size": 0.9, "mean_absolute_difference_in_changes_between_members_as_percent_of_their_mean_size": 3.4}, "PBEsol+SOC against r²SCAN": {"on_each_member's_sign": {"agree": 2, "disagree": 0}, "on_each_pair's_order": {"agree": 1, "disagree": 0}, "mean_difference": 0.0265, "mean_absolute_difference_as_percent_of_the_mean_size": 5.3, "mean_absolute_difference_in_changes_between_members_as_percent_of_their_mean_size": 17.2}}}, {"quantity": "the adsorption energy over half a molecule, in eV", "methods_and_checks": ["Plane-wave DFT in VASP, for perfect, free-standing cuts through the crystal, relaxed in r²SCAN, and scaled to each other method's lattice. The cover has one atom in each repeat of the bare film, or 9.7 per nm². It's perfectly ordered, so it changes the bands but scatters nothing. Its atoms lie 3.2 Å apart, in rows that are 3.2 Å apart and run at 0° to [0001] and 90° to [1-210]. PBEsol+SOC has spin–orbit coupling. Sizes are nominal. The ballistic conductance counts the open channels at 300 K, and isn't a resistivity. It hasn't been checked against measurements."], "members": [{"member": "0.84 nm, of Mo3OP3", "note": "In RPBE the conductance changes by over half within 0.1 eV of the chemical potential, so a small error in the levels would move it much.", "r²SCAN": -2.09, "PBEsol": -2.09, "RPBE": -1.72}, {"member": "1.12 nm, of Mo4OP4", "r²SCAN": -2.06, "PBEsol": -2.06, "RPBE": -1.69}], "agreement": {"margin": 0.03, "all methods": {"on_each_member's_sign": {"agree": 2, "disagree": 0}, "on_each_pair's_order": {"agree": 0, "disagree": 0, "too_close_to_tell": 1}}, "PBEsol against r²SCAN": {"on_each_member's_sign": {"agree": 2, "disagree": 0}, "on_each_pair's_order": {"agree": 0, "disagree": 0, "too_close_to_tell": 1}, "mean_difference": 0.0, "mean_absolute_difference_as_percent_of_the_mean_size": 0.0, "mean_absolute_difference_in_changes_between_members_as_percent_of_their_mean_size": null}, "RPBE against r²SCAN": {"on_each_member's_sign": {"agree": 2, "disagree": 0}, "on_each_pair's_order": {"agree": 0, "disagree": 0, "too_close_to_tell": 1}, "mean_difference": 0.37, "mean_absolute_difference_as_percent_of_the_mean_size": 17.8, "mean_absolute_difference_in_changes_between_members_as_percent_of_their_mean_size": null}}}]}